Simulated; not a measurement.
{"formula": "Ta10Nb", "space_group": "C2/m", "property": "orbital make-up of the electronic states", "method": {"name": "r²SCAN, with Löwdin's projections of the states", "program": "our DFT code", "known_error": "In our tests on 61 crystals, our DFT code and VASP agreed within 0.05 eV on a centre and 1 point on a share nine times in ten, but another choice of orbitals often changes a share by 10 to 60% of itself, and typically moves a centre by 0.1 eV, or by 0.3 for an early metal's d and 0.7 for a metal's p."}, "notes": ["Our DFT code projects the states on free atoms' orbitals, made orthogonal by Löwdin's method, and our own script averages over energy, so counts and shares are approximate.", "A shell's centre is the mean energy of the middle 80% of its filled states, over all its element's atoms, and its marks are the means around their 10% and 90% points. Its count includes its share of the bonds, so a formally empty shell has one too.", "Energies are from the Fermi level, and states are counted down to −17 eV. A shell may have gaps between its marks, so its centre is a mean and needn't be a level. Weight in a distant band can pull a mark far out, and the centre too.", "Densities of states are of both spins, and are converged to about 5%, except beside narrow peaks and in dips. Those at the Fermi level are averaged over about 0.1 eV, so beside a steep edge they take in its tail.", "The rest of the states lies in shells that aren't named, such as most elements' outer s, or in no orbital, as between the atoms. Most metals' empty p shells aren't projected on, so their neighbours' counts and shares take in part of that weight.", "These states are calculated without spin–orbit coupling, which would split Ta 5d."], "structure": {"cell": {"a": 16.858, "b": 3.302, "c": 7.391, "beta": 105.22}, "sites": [["Ta", "4i", 0.0911, 0, 0.4581], ["Ta", "4i", 0.1824, 0, 0.9083], ["Ta", "4i", 0.2719, 0, 0.3632], ["Ta", "4i", 0.3643, 0, 0.8185], ["Ta", "4i", 0.455, 0, 0.2708], ["Nb", "2a", 0, 0, 0]], "relaxed_in": "r²SCAN", "starting_structure": "a guess, made by putting other elements into another crystal's structure, and relaxing or resizing it with learned potentials"}, "values": {"filled_shells": {"Ta 5d": {"electrons_per_atom": 4.0, "centre_eV": -1.71, "lower_mark_eV": -3.7, "upper_mark_eV": -0.3}, "Nb 4d": {"electrons_per_atom": 4.4, "centre_eV": -1.67, "lower_mark_eV": -3.7, "upper_mark_eV": -0.3}}, "states_at_the_fermi_level_per_eV_per_atom": 1.24, "mean_states_per_eV_per_atom_in_ranges_from_the_fermi_level": {"−1.5 to 0 eV": 1.55, "−0.3 to 0 eV": 1.55, "0 to 0.3 eV": 1.08, "0 to 1.5 eV": 0.6}, "shares_at_the_fermi_level_percent": {"Ta 5d": 77, "Nb 4d": 8, "the rest": 16}, "states_at_the_fermi_level_per_eV_per_atom_of_its_element": {"Ta 5d": 1.05, "Nb 4d": 1.04}}, "ground_state": {"method": "r²SCAN", "program": "our DFT code", "energy_above_hull_meV_per_atom": 9, "magnetic_order": "none"}, "notes_on_the_results": {"notes": ["Within 1.5 eV of the Fermi level the density of states, per eV and atom and averaged over about 0.1 eV, is highest (2.19) at −1.45 eV. It stays above half of that from −1.68 to +0.13 eV. Within 1.5 eV of the Fermi level it is lowest (0.27) at the upper end of that range."]}, "run_times": {"this_property": ["Our DFT code, r²SCAN single point with density of states (11 atoms, 605 k-points, 3,600-point k-mesh for the density of states): 52 s on 16 vCPUs (AMD EPYC)."]}}